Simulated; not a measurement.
{"formula": "Rb2Ni3S4", "space_group": "P6_3/mmc", "property": "effective masses", "method": {"name": "r²SCAN without spin–orbit coupling or phonons, as the bare bands' conductivity masses, averaged over each edge's carriers at 300 K", "program": "The DFT code and BoltzTraP2 26.3.1", "known_error": "We have no test on the edges of a gap that may lie between d levels, whose masses depend strongly on the functional."}, "notes": ["A carrier's mass is the harmonic mean over directions.", "The distance to the next band is the least at one k-point, among the states within 0.1 eV of the edge.", "Spin–orbit coupling splits a degenerate valence top, and can make the holes' density-of-states mass lighter.", "Values are capped at 50 mₑ. A heavier mass is only rough, and the interpolation's noise can make it far too light.", "Coordinates of k are in the reciprocal axes of the conventional cell."], "caution": "Some of these results are doubtful; see the notes after them.", "values": {"electron_mass_mₑ": 1.3, "electron_masses_by_direction_mₑ": {"in the ab plane": 1.3, "along c": 1.5}, "electron_density_of_states_mass_mₑ": 5.5, "effective_density_of_conduction_states_at_300_K_per_cm3": 3.2e+20, "conduction_bottom_at": "near k = (0.22, 0.19, 0)", "distance_to_the_next_conduction_band_eV": 0.03, "hole_mass_mₑ": 2.6, "hole_masses_by_direction_mₑ": {"in the ab plane": 1.7, "along c": "over 50"}, "hole_density_of_states_mass_mₑ": 6.9, "effective_density_of_valence_states_at_300_K_per_cm3": 4.6e+20, "valence_top_at": "K", "distance_to_the_next_valence_band_eV": 0.0}, "structure": {"cell": {"a": 5.794, "c": 14.404}, "sites": [["Rb", "4f", "1/3", "2/3", 0.0943], ["Ni", "6h", 0.8336, 0.6672, 0.25], ["S", "4e", 0, 0, 0.151], ["S", "4f", "1/3", "2/3", 0.65]], "relaxed_in": "r²SCAN", "starting_structure": "a guess, made by putting other elements into another crystal's structure, and relaxing or resizing it with learned potentials"}, "ground_state": {"method": "r²SCAN", "program": "dft", "energy_above_hull_meV_per_atom": 0, "magnetic_order": "none"}, "notes_on_the_results": {"notes": ["Holes, whose edge lies at K: 1.73 mₑ in the ab plane and 1500 along c, with a harmonic mean of 2.59. Their density-of-states mass, with all bands and valleys, is 6.95 mₑ. Two bands meet at the edge, to within 5 meV.", "The gap of these bands, 1.04 eV, is well under HSE06's with spin–orbit coupling, 2.29, but HSE06 can overstate the gaps of such compounds, so either may be the nearer.", "The remaining notes are on the crystal's structure and ground state.", "At its size, the gap in r²SCAN is typically 20 to 40% too narrow, by our tests, and can be under half the real one."]}, "run_times": {"this_property": ["r²SCAN single point with band energies, 2 runs (18 atoms, 32 k-points): 14 s (bands at 1 k-point) and 24 s (bands at 16 k-points) on 4 vCPUs (Intel Xeon).", "r²SCAN single point with band energies, 5 runs (18 atoms, 32 k-points): from 20 s (bands at 109 k-points) to 36 s (bands at 320 k-points) on 16 vCPUs (Intel Xeon), summing to 2.3 min.", "BoltzTraP2, band interpolation and Boltzmann transport (18 atoms, 11 bands, 499 irreducible k-points): 14 s on 4 vCPUs (Intel Xeon).", "Together these used 41 vCPU-minutes."]}}